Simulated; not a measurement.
{"formula": "Ra2SiSe2S2", "space_group": "P2_1/m", "property": "Bader charges", "method": {"name": "r²SCAN+rVV10, with Bader's analysis of the density", "program": "our DFT code", "known_error": "In our tests on over 100 crystals, our DFT code's and VASP's mean charges of an element differed by 0.01 e in the median, and by about 0.3 e at most, in perchlorates, where our DFT code's match a calculation with all the electrons."}, "notes": ["A Bader charge is not an oxidation state: in a salt it's usually smaller, and in an alloy it also counts how the atoms share the space.", "Our own script averages the atoms' charges, and gives any maximum of the density on a bond between two like atoms of a non-metal or metalloid to those atoms.", "The values leave out spin–orbit coupling.", "The remaining notes are on the crystal's structure and ground state.", "Nearly all the compounds of Ra from which the hull is built are copies of like elements' compounds, so a missing competing phase is likelier than usual.", "The gap in r²SCAN+rVV10 is typically 20 to 30% too narrow, by our tests."], "structure": {"cell": {"a": 6.96, "b": 6.924, "c": 9.266, "beta": 109.1}, "sites": [["Ra", "2e", 0.2077, 0.25, 0.0399], ["Ra", "2e", 0.2814, 0.25, 0.5752], ["Si", "2e", 0.8077, 0.25, 0.216], ["Se", "2e", 0.5993, 0.25, 0.3617], ["Se", "2e", 0.6516, 0.25, 0.956], ["S", "4f", 0.0009, 0.5046, 0.7279]], "relaxed_in": "r²SCAN+rVV10", "starting_structure": "a guess, made by putting other elements into another crystal's structure, with its cell estimated from like compounds, by learned potentials and a fit to DFT's volumes"}, "values": {"mean_charges_e": {"Ra": 1.53, "Si": 2.47, "Se": -1.33, "S": -1.43}, "mean_basin_volumes_Å3": {"Ra": 31.0, "Si": 6.8, "Se": 39.4, "S": 31.7}}, "ground_state": {"method": "r²SCAN+rVV10", "program": "our DFT code", "energy_above_hull_meV_per_atom": 0, "magnetic_order": "none"}, "run_times": {"this_property": ["Our DFT code, r²SCAN+rVV10 single point with Bader charges (14 atoms, 96 k-points): 27 s on 16 vCPUs (Intel Xeon)."]}}